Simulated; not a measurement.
{"series": "Wet etching by OH⁻, with no further water molecules: Si–SiH₃, with H or OH on the centre", "what_changes": "the number of OH groups on the centre", "about": "These values are gathered from the members' own records, and the series may have further members that aren't given here. A pair of members is compared in the methods that have both. The methods disagree on it if two put it in opposite orders, each by more than any stated margin, and it's otherwise too close to tell if one is within that margin. Signs are counted likewise. A percentage is null where the mean size is within the margin. Agreement between methods doesn't show that they're right.", "quantities": [{"quantity": "the free-energy barrier at 25 °C, in kJ/mol, as the largest rise from the separate reactants, their complex or an intermediate", "methods_and_checks": ["Each cluster is a free molecule, whose name gives the bond that breaks after a dash, or as atoms 1 and 2 of its SMILES, and one step's rate isn't a film's etch rate. The functionals' values are def2-TZVPD single points by PySCF 2.15.1, in SMD water unless another continuum is named, on B3LYP-D4's structures, which a learned potential proposed, and with B3LYP-D4's vibrations. Any CCSD(T) is Psi4 1.11's DLPNO, with MP2's correction to the basis limit and ωB97M-V's solvation. The separate reactants are the cluster alone, and the etchant with its waters, each at 1 mol/L but for water, which is pure. Every method's barrier is along the path whose top is the lowest found by ωB97M-V, though it may start from a minimum beside that path, and every method's highest free energy is on that same path, which needn't be the lowest by the other methods. These calculations missed their check against measurements. ωB97M-V's barriers are 13 kJ/mol (17%) off on average for molecules in water, and order 49 of 53 clearly different pairs rightly, but its differences are about as far off as the measured ones are large. Against films' etch rates it's 27 kJ/mol (30%) off for Si, Ge and their compounds, and 44 (54%) too low for metals' oxides. It orders only 24 of 35 clear pairs of films rightly, and wrongly makes nitride faster than silica in dilute HF, and Ge slower than Si in H₂O₂.", "The continuum alone hydrates a small ion too weakly, so with few waters the separate reactants lie too high, by tens of kJ/mol where there are none, and the levels above them are too low. The barrier can still be much higher, with so little water to carry a proton or hydrate the group that leaves.", "Water's own path also runs in such a bath, so a barrier above water's doesn't mean that this etchant slows the step."], "members": [{"member": "SiH₃–SiH₃", "note": "Associative. Its record lists a doubt.", "ωB97M-V": 27.8, "PBE0-D3(BJ)": 30.7, "r²SCAN-D4": 25.4, "LC-ωPBE-D3(BJ)": 33.1, "CCSD(T)": 31.5, "ωB97M-V in C-PCM": 18.6}, {"member": "Si(OH)₃–SiH₃", "note": "Associative.", "ωB97M-V": 52.7, "PBE0-D3(BJ)": 59.1, "r²SCAN-D4": 57.9, "LC-ωPBE-D3(BJ)": 56.2, "CCSD(T)": 57.6, "ωB97M-V in C-PCM": 49.8}], "agreement": {"margin": 4.0, "all methods": {"on_each_member's_sign": {"agree": 2, "disagree": 0}, "on_each_pair's_order": {"agree": 1, "disagree": 0}}, "PBE0-D3(BJ) against ωB97M-V": {"on_each_member's_sign": {"agree": 2, "disagree": 0}, "on_each_pair's_order": {"agree": 1, "disagree": 0}, "mean_difference": 4.65, "mean_absolute_difference_as_percent_of_the_mean_size": 11.6, "mean_absolute_difference_in_changes_between_members_as_percent_of_their_mean_size": 14.1}, "r²SCAN-D4 against ωB97M-V": {"on_each_member's_sign": {"agree": 2, "disagree": 0}, "on_each_pair's_order": {"agree": 1, "disagree": 0}, "mean_difference": 1.4, "mean_absolute_difference_as_percent_of_the_mean_size": 9.4, "mean_absolute_difference_in_changes_between_members_as_percent_of_their_mean_size": 30.5}, "LC-ωPBE-D3(BJ) against ωB97M-V": {"on_each_member's_sign": {"agree": 2, "disagree": 0}, "on_each_pair's_order": {"agree": 1, "disagree": 0}, "mean_difference": 4.4, "mean_absolute_difference_as_percent_of_the_mean_size": 10.9, "mean_absolute_difference_in_changes_between_members_as_percent_of_their_mean_size": 7.2}, "CCSD(T) against ωB97M-V": {"on_each_member's_sign": {"agree": 2, "disagree": 0}, "on_each_pair's_order": {"agree": 1, "disagree": 0}, "mean_difference": 4.3, "mean_absolute_difference_as_percent_of_the_mean_size": 10.7, "mean_absolute_difference_in_changes_between_members_as_percent_of_their_mean_size": 4.8}, "ωB97M-V in C-PCM against ωB97M-V": {"on_each_member's_sign": {"agree": 2, "disagree": 0}, "on_each_pair's_order": {"agree": 1, "disagree": 0}, "mean_difference": -6.05, "mean_absolute_difference_as_percent_of_the_mean_size": 15.0, "mean_absolute_difference_in_changes_between_members_as_percent_of_their_mean_size": 25.3}}}, {"quantity": "the path's highest free energy above the separate reactants at 25 °C, in kJ/mol", "methods_and_checks": ["Each cluster is a free molecule, whose name gives the bond that breaks after a dash, or as atoms 1 and 2 of its SMILES, and one step's rate isn't a film's etch rate. The functionals' values are def2-TZVPD single points by PySCF 2.15.1, in SMD water unless another continuum is named, on B3LYP-D4's structures, which a learned potential proposed, and with B3LYP-D4's vibrations. Any CCSD(T) is Psi4 1.11's DLPNO, with MP2's correction to the basis limit and ωB97M-V's solvation. The separate reactants are the cluster alone, and the etchant with its waters, each at 1 mol/L but for water, which is pure. Every method's barrier is along the path whose top is the lowest found by ωB97M-V, though it may start from a minimum beside that path, and every method's highest free energy is on that same path, which needn't be the lowest by the other methods. These calculations missed their check against measurements. ωB97M-V's barriers are 13 kJ/mol (17%) off on average for molecules in water, and order 49 of 53 clearly different pairs rightly, but its differences are about as far off as the measured ones are large. Against films' etch rates it's 27 kJ/mol (30%) off for Si, Ge and their compounds, and 44 (54%) too low for metals' oxides. It orders only 24 of 35 clear pairs of films rightly, and wrongly makes nitride faster than silica in dilute HF, and Ge slower than Si in H₂O₂.", "The continuum alone hydrates a small ion too weakly, so with few waters the separate reactants lie too high, by tens of kJ/mol where there are none, and the levels above them are too low. The barrier can still be much higher, with so little water to carry a proton or hydrate the group that leaves.", "Water's own path also runs in such a bath, so a barrier above water's doesn't mean that this etchant slows the step."], "members": [{"member": "SiH₃–SiH₃", "ωB97M-V": 27.8, "PBE0-D3(BJ)": 30.7, "r²SCAN-D4": 25.4, "LC-ωPBE-D3(BJ)": 33.1, "CCSD(T)": 31.5, "ωB97M-V in C-PCM": 18.6}, {"member": "Si(OH)₃–SiH₃", "ωB97M-V": -2.9, "PBE0-D3(BJ)": -1.0, "r²SCAN-D4": -7.0, "LC-ωPBE-D3(BJ)": 3.2, "CCSD(T)": 0.7, "ωB97M-V in C-PCM": -26.7}], "agreement": {"margin": 4.0, "all methods": {"on_each_member's_sign": {"agree": 1, "disagree": 0, "too_close_to_tell": 1}, "on_each_pair's_order": {"agree": 1, "disagree": 0}}, "PBE0-D3(BJ) against ωB97M-V": {"on_each_member's_sign": {"agree": 1, "disagree": 0, "too_close_to_tell": 1}, "on_each_pair's_order": {"agree": 1, "disagree": 0}, "mean_difference": 2.4, "mean_absolute_difference_as_percent_of_the_mean_size": 15.6, "mean_absolute_difference_in_changes_between_members_as_percent_of_their_mean_size": 3.3}, "r²SCAN-D4 against ωB97M-V": {"on_each_member's_sign": {"agree": 1, "disagree": 0, "too_close_to_tell": 1}, "on_each_pair's_order": {"agree": 1, "disagree": 0}, "mean_difference": -3.25, "mean_absolute_difference_as_percent_of_the_mean_size": 21.2, "mean_absolute_difference_in_changes_between_members_as_percent_of_their_mean_size": 5.5}, "LC-ωPBE-D3(BJ) against ωB97M-V": {"on_each_member's_sign": {"agree": 1, "disagree": 0, "too_close_to_tell": 1}, "on_each_pair's_order": {"agree": 1, "disagree": 0}, "mean_difference": 5.7, "mean_absolute_difference_as_percent_of_the_mean_size": 37.1, "mean_absolute_difference_in_changes_between_members_as_percent_of_their_mean_size": 2.6}, "CCSD(T) against ωB97M-V": {"on_each_member's_sign": {"agree": 1, "disagree": 0, "too_close_to_tell": 1}, "on_each_pair's_order": {"agree": 1, "disagree": 0}, "mean_difference": 3.65, "mean_absolute_difference_as_percent_of_the_mean_size": 23.8, "mean_absolute_difference_in_changes_between_members_as_percent_of_their_mean_size": 0.3}, "ωB97M-V in C-PCM against ωB97M-V": {"on_each_member's_sign": {"agree": 1, "disagree": 0, "too_close_to_tell": 1}, "on_each_pair's_order": {"agree": 1, "disagree": 0}, "mean_difference": -16.5, "mean_absolute_difference_as_percent_of_the_mean_size": 107.5, "mean_absolute_difference_in_changes_between_members_as_percent_of_their_mean_size": 47.6}}}]}